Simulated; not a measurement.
{"series": "Diffusion of Cu along interfaces of Mo (bcc)", "what_changes": "the liner or cap", "about": "These values are gathered from the members' own records, and the series may have further members that aren't given here. A pair of members is compared in the methods that have both. The methods disagree on it if two put it in opposite orders, each by more than any stated margin, and it's otherwise too close to tell if one is within that margin. Signs are counted likewise. A percentage is null where the mean size is within the margin. Agreement between methods doesn't show that they're right.", "quantities": [{"quantity": "activation energy in the easiest direction, in eV", "methods_and_checks": ["r²SCAN forms and saddles in the DFT code, from a learned potential's search, with the other methods as single points on those structures, scaled to their own lattices. They're at 0 K, with one defect in a small periodic cell. Each activation energy counts from the lowest state in its own cell, so an interface that binds the mover can have a higher one than the crystal and still carry more. H, B, C, N and O were made to travel only as interstitials. Guests weren't tried inside the liner or cap. This sort missed its lab check, of activation energies along wires' interfaces. Differences between liners or caps were off by 0.39 eV, or 128% of their measured size. Real liners and caps are often amorphous, and ours are crystals."], "members": [{"member": "coincidence interface of Mo(001) with TiN(001)", "r²SCAN": 3.42, "PBEsol": 3.48, "RPBE": 3.13}, {"member": "coincidence interface of Mo(110) with Si-terminated 3C-SiC(111)", "r²SCAN": 1.75, "PBEsol": 1.89, "RPBE": 1.8}, {"member": "coincidence interface of Mo(110) with Ta-terminated WC-type TaN(0001)", "r²SCAN": 4.16, "PBEsol": 4.08, "RPBE": 3.8}, {"member": "coincidence interface of Mo(110) with Ti-terminated TiN(111)", "r²SCAN": 3.93, "PBEsol": 3.81, "RPBE": 3.56}, {"member": "coincidence interface of Mo(110) with β-Si3N4(0001)", "r²SCAN": 3.19, "PBEsol": 3.23, "RPBE": 3.08}], "agreement": {"margin": 0.05, "all methods": {"on_each_member's_sign": {"agree": 5, "disagree": 0}, "on_each_pair's_order": {"agree": 9, "disagree": 0, "too_close_to_tell": 1}}, "PBEsol against r²SCAN": {"on_each_member's_sign": {"agree": 5, "disagree": 0}, "on_each_pair's_order": {"agree": 10, "disagree": 0}, "mean_difference": 0.008, "mean_absolute_difference_as_percent_of_the_mean_size": 2.7, "mean_absolute_difference_in_changes_between_members_as_percent_of_their_mean_size": 11.9}, "RPBE against r²SCAN": {"on_each_member's_sign": {"agree": 5, "disagree": 0}, "on_each_pair's_order": {"agree": 9, "disagree": 0, "too_close_to_tell": 1}, "mean_difference": -0.216, "mean_absolute_difference_as_percent_of_the_mean_size": 7.2, "mean_absolute_difference_in_changes_between_members_as_percent_of_their_mean_size": 19.6}}}, {"quantity": "segregation energy of the lowest state, in eV (negative where it's bound)", "methods_and_checks": ["r²SCAN forms and saddles in the DFT code, from a learned potential's search, with the other methods as single points on those structures, scaled to their own lattices. They're at 0 K, with one defect in a small periodic cell. Each activation energy counts from the lowest state in its own cell, so an interface that binds the mover can have a higher one than the crystal and still carry more. H, B, C, N and O were made to travel only as interstitials. Guests weren't tried inside the liner or cap. This sort missed its lab check, of activation energies along wires' interfaces. Differences between liners or caps were off by 0.39 eV, or 128% of their measured size. Real liners and caps are often amorphous, and ours are crystals."], "members": [{"member": "coincidence interface of Mo(001) with TiN(001)", "r²SCAN": -2.33, "PBEsol": -2.23, "RPBE": -2.08}, {"member": "coincidence interface of Mo(110) with Si-terminated 3C-SiC(111)", "r²SCAN": -0.48, "PBEsol": -0.4, "RPBE": -0.45}, {"member": "coincidence interface of Mo(110) with Ta-terminated WC-type TaN(0001)", "r²SCAN": -0.36, "PBEsol": -0.35, "RPBE": -0.33}, {"member": "coincidence interface of Mo(110) with Ti-terminated TiN(111)", "r²SCAN": -0.37, "PBEsol": -0.34, "RPBE": -0.35}, {"member": "coincidence interface of Mo(110) with β-Si3N4(0001)", "r²SCAN": -1.29, "PBEsol": -1.22, "RPBE": -1.15}], "agreement": {"margin": 0.05, "all methods": {"on_each_member's_sign": {"agree": 5, "disagree": 0}, "on_each_pair's_order": {"agree": 8, "disagree": 0, "too_close_to_tell": 2}}, "PBEsol against r²SCAN": {"on_each_member's_sign": {"agree": 5, "disagree": 0}, "on_each_pair's_order": {"agree": 8, "disagree": 0, "too_close_to_tell": 2}, "mean_difference": 0.058, "mean_absolute_difference_as_percent_of_the_mean_size": 6.0, "mean_absolute_difference_in_changes_between_members_as_percent_of_their_mean_size": 4.7}, "RPBE against r²SCAN": {"on_each_member's_sign": {"agree": 5, "disagree": 0}, "on_each_pair's_order": {"agree": 9, "disagree": 0, "too_close_to_tell": 1}, "mean_difference": 0.094, "mean_absolute_difference_as_percent_of_the_mean_size": 9.7, "mean_absolute_difference_in_changes_between_members_as_percent_of_their_mean_size": 11.7}}}, {"quantity": "activation energy in the easiest direction less the perfect crystal's, in eV", "methods_and_checks": ["r²SCAN forms and saddles in the DFT code, from a learned potential's search, with the other methods as single points on those structures, scaled to their own lattices. They're at 0 K, with one defect in a small periodic cell. Each activation energy counts from the lowest state in its own cell, so an interface that binds the mover can have a higher one than the crystal and still carry more. H, B, C, N and O were made to travel only as interstitials. Guests weren't tried inside the liner or cap. This sort missed its lab check, of activation energies along wires' interfaces. Differences between liners or caps were off by 0.39 eV, or 128% of their measured size. Real liners and caps are often amorphous, and ours are crystals."], "members": [{"member": "coincidence interface of Mo(001) with TiN(001)", "r²SCAN": -0.82, "PBEsol": -0.58, "RPBE": -0.68}, {"member": "coincidence interface of Mo(110) with Si-terminated 3C-SiC(111)", "r²SCAN": -2.48, "PBEsol": -2.17, "RPBE": -2.0}, {"member": "coincidence interface of Mo(110) with Ta-terminated WC-type TaN(0001)", "r²SCAN": -0.08, "PBEsol": 0.03, "RPBE": 0.0}, {"member": "coincidence interface of Mo(110) with Ti-terminated TiN(111)", "r²SCAN": -0.3, "PBEsol": -0.25, "RPBE": -0.25}, {"member": "coincidence interface of Mo(110) with β-Si3N4(0001)", "r²SCAN": -1.04, "PBEsol": -0.83, "RPBE": -0.73}], "agreement": {"margin": 0.05, "all methods": {"on_each_member's_sign": {"agree": 4, "disagree": 0, "too_close_to_tell": 1}, "on_each_pair's_order": {"agree": 9, "disagree": 0, "too_close_to_tell": 1}}, "PBEsol against r²SCAN": {"on_each_member's_sign": {"agree": 4, "disagree": 0, "too_close_to_tell": 1}, "on_each_pair's_order": {"agree": 10, "disagree": 0}, "mean_difference": 0.184, "mean_absolute_difference_as_percent_of_the_mean_size": 19.5, "mean_absolute_difference_in_changes_between_members_as_percent_of_their_mean_size": 11.7}, "RPBE against r²SCAN": {"on_each_member's_sign": {"agree": 4, "disagree": 0, "too_close_to_tell": 1}, "on_each_pair's_order": {"agree": 9, "disagree": 0, "too_close_to_tell": 1}, "mean_difference": 0.212, "mean_absolute_difference_as_percent_of_the_mean_size": 22.5, "mean_absolute_difference_in_changes_between_members_as_percent_of_their_mean_size": 19.7}}}, {"quantity": "activation energy of that mover's dilute flux in the easiest direction less the perfect crystal's, in eV (with the segregation energy counted)", "methods_and_checks": ["r²SCAN forms and saddles in the DFT code, from a learned potential's search, with the other methods as single points on those structures, scaled to their own lattices. They're at 0 K, with one defect in a small periodic cell. Each activation energy counts from the lowest state in its own cell, so an interface that binds the mover can have a higher one than the crystal and still carry more. H, B, C, N and O were made to travel only as interstitials. Guests weren't tried inside the liner or cap. This sort missed its lab check, of activation energies along wires' interfaces. Differences between liners or caps were off by 0.39 eV, or 128% of their measured size. Real liners and caps are often amorphous, and ours are crystals."], "members": [{"member": "coincidence interface of Mo(001) with TiN(001)", "r²SCAN": -3.15, "PBEsol": -2.81, "RPBE": -2.76}, {"member": "coincidence interface of Mo(110) with Si-terminated 3C-SiC(111)", "r²SCAN": -2.96, "PBEsol": -2.57, "RPBE": -2.45}, {"member": "coincidence interface of Mo(110) with Ta-terminated WC-type TaN(0001)", "r²SCAN": -0.43, "PBEsol": -0.33, "RPBE": -0.33}, {"member": "coincidence interface of Mo(110) with Ti-terminated TiN(111)", "r²SCAN": -0.67, "PBEsol": -0.59, "RPBE": -0.6}, {"member": "coincidence interface of Mo(110) with β-Si3N4(0001)", "r²SCAN": -2.33, "PBEsol": -2.06, "RPBE": -1.88}], "agreement": {"margin": 0.05, "all methods": {"on_each_member's_sign": {"agree": 5, "disagree": 0}, "on_each_pair's_order": {"agree": 10, "disagree": 0}}, "PBEsol against r²SCAN": {"on_each_member's_sign": {"agree": 5, "disagree": 0}, "on_each_pair's_order": {"agree": 10, "disagree": 0}, "mean_difference": 0.236, "mean_absolute_difference_as_percent_of_the_mean_size": 12.4, "mean_absolute_difference_in_changes_between_members_as_percent_of_their_mean_size": 11.1}, "RPBE against r²SCAN": {"on_each_member's_sign": {"agree": 5, "disagree": 0}, "on_each_pair's_order": {"agree": 10, "disagree": 0}, "mean_difference": 0.304, "mean_absolute_difference_as_percent_of_the_mean_size": 15.9, "mean_absolute_difference_in_changes_between_members_as_percent_of_their_mean_size": 15.9}}}]}